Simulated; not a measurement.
{"series": "The cleavage of cubic perovskite KTaO3", "what_changes": "the plane", "about": "These values are gathered from the members' own records, and the series may have further members that aren't given here. A pair of members is compared in the methods that have both. The methods disagree on it if two put it in opposite orders, each by more than any stated margin, and it's otherwise too close to tell if one is within that margin. Signs are counted likewise. A percentage is null where the mean size is within the margin. Agreement between methods doesn't show that they're right.", "quantities": [{"quantity": "the lowest relaxed work of separation, in J/m²", "methods_and_checks": ["The work of separation is the energy to part the crystal at a cut, per unit area, and so is the sum of the two new faces' energies. The rigid one moves the two sides apart with no atom relaxed, and the traction is its slope with the opening. r²SCAN relaxed a member in VASP 6.6.1 (a patched build), and any other functional is a single point on its structures, strained to its own lattice but for HSE06 and r²SCAN+rVV10. On the cases calculated so far, the main method missed its check against published measurements, most of them taken from abstracts or at second hand: Griffith's toughness was off by 31% (0.18 MPa√m) at the median of 37 measured planes of brittle crystals, and too low in 25, and the order was right in 92% of the pairs whose measurements differ by over 30%. The plane of lowest toughness was one that is seen to cleave most readily in 36 of 47 crystals."], "members": [{"member": "(1 0 0)", "note": "The narrow slab's relaxation reaches its held middle, whose bonds changed by up to 6.6% and whose forces reach 5.8 eV/Å. So a thicker slab may give a lower work. The narrow slab relaxed without the dipole correction, though its faces' levels differ by 1.3 eV. With it its ions would move a little, and those levels with them. The cut's two faces differ, and charge or a field can pass between them through so thin a slab. The work may then depend on its thickness. The rigid cut has no gap, as is usual for a polar cut, whose work may be much lower with a stepped cut in a larger cell than was searched. The wider slab's relaxation reaches its held middle, whose bonds changed by up to 1.3% and whose forces reach 2.2 eV/Å. So a thicker slab may give a lower work.", "r2SCAN": 2.41, "PBEsol": 2.25, "r2SCAN+rVV10": 2.86, "HSE06": 2.1}, {"member": "(1 1 0)", "note": "The narrow slab's relaxation reaches its held middle, whose bonds changed by up to 2.0% and whose forces reach 0.6 eV/Å. So a thicker slab may give a lower work.", "r2SCAN": 2.3, "PBEsol": 2.08, "r2SCAN+rVV10": 2.76, "HSE06": 1.848}, {"member": "(1 1 1)", "note": "From either of two starts, a single point for PBEsol's value kept under half the moments of the state that it repeats, so it may be another magnetic state's. The narrow slab's relaxation reaches its held middle, whose bonds changed by up to 5.5% and whose forces reach 5.9 eV/Å. So a thicker slab may give a lower work. Atoms over 2 Å below the narrow slab's faces moved by up to 2.1 Å, which in a metastable crystal may begin another phase. Part of the gain would then be the crystal's, and grow with the slab's thickness. The cut's two faces differ, and charge or a field can pass between them through so thin a slab. The work may then depend on its thickness. The rigid cut has no gap, as is usual for a polar cut, whose work may be much lower with a stepped cut in a larger cell than was searched. The wider slab's relaxation reaches its held middle, whose bonds changed by up to 2.6% and whose forces reach 0.8 eV/Å. So a thicker slab may give a lower work.", "r2SCAN": 2.76, "PBEsol": 2.6, "r2SCAN+rVV10": 3.23, "HSE06": 2.3}], "agreement": {"margin": 0.03, "all methods": {"on_each_member's_sign": {"agree": 3, "disagree": 0}, "on_each_pair's_order": {"agree": 3, "disagree": 0}}, "PBEsol against r2SCAN": {"on_each_member's_sign": {"agree": 3, "disagree": 0}, "on_each_pair's_order": {"agree": 3, "disagree": 0}, "mean_difference": -0.18, "mean_absolute_difference_as_percent_of_the_mean_size": 7.2, "mean_absolute_difference_in_changes_between_members_as_percent_of_their_mean_size": 13.0}, "r2SCAN+rVV10 against r2SCAN": {"on_each_member's_sign": {"agree": 3, "disagree": 0}, "on_each_pair's_order": {"agree": 3, "disagree": 0}, "mean_difference": 0.46, "mean_absolute_difference_as_percent_of_the_mean_size": 18.5, "mean_absolute_difference_in_changes_between_members_as_percent_of_their_mean_size": 4.3}, "HSE06 against r2SCAN": {"on_each_member's_sign": {"agree": 3, "disagree": 0}, "on_each_pair's_order": {"agree": 3, "disagree": 0}, "mean_difference": -0.407, "mean_absolute_difference_as_percent_of_the_mean_size": 16.4, "mean_absolute_difference_in_changes_between_members_as_percent_of_their_mean_size": 32.6}}}, {"quantity": "the rigid work of separation, in J/m²", "methods_and_checks": ["The work of separation is the energy to part the crystal at a cut, per unit area, and so is the sum of the two new faces' energies. The rigid one moves the two sides apart with no atom relaxed, and the traction is its slope with the opening. r²SCAN relaxed a member in VASP 6.6.1 (a patched build), and any other functional is a single point on its structures, strained to its own lattice but for HSE06 and r²SCAN+rVV10. On the cases calculated so far, the main method missed its check against published measurements, most of them taken from abstracts or at second hand: Griffith's toughness was off by 31% (0.18 MPa√m) at the median of 37 measured planes of brittle crystals, and too low in 25, and the order was right in 92% of the pairs whose measurements differ by over 30%. The plane of lowest toughness was one that is seen to cleave most readily in 36 of 47 crystals."], "members": [{"member": "(1 0 0)", "note": "The narrow slab's relaxation reaches its held middle, whose bonds changed by up to 6.6% and whose forces reach 5.8 eV/Å. So a thicker slab may give a lower work. The narrow slab relaxed without the dipole correction, though its faces' levels differ by 1.3 eV. With it its ions would move a little, and those levels with them. The cut's two faces differ, and charge or a field can pass between them through so thin a slab. The work may then depend on its thickness. The rigid cut has no gap, as is usual for a polar cut, whose work may be much lower with a stepped cut in a larger cell than was searched. The wider slab's relaxation reaches its held middle, whose bonds changed by up to 1.3% and whose forces reach 2.2 eV/Å. So a thicker slab may give a lower work.", "r2SCAN": 3.96, "PBEsol": 3.64, "r2SCAN+rVV10": 4.34}, {"member": "(1 1 0)", "note": "The narrow slab's relaxation reaches its held middle, whose bonds changed by up to 2.0% and whose forces reach 0.6 eV/Å. So a thicker slab may give a lower work.", "r2SCAN": 4.93, "PBEsol": 4.6, "r2SCAN+rVV10": 5.33}, {"member": "(1 1 1)", "note": "From either of two starts, a single point for PBEsol's value kept under half the moments of the state that it repeats, so it may be another magnetic state's. The narrow slab's relaxation reaches its held middle, whose bonds changed by up to 5.5% and whose forces reach 5.9 eV/Å. So a thicker slab may give a lower work. Atoms over 2 Å below the narrow slab's faces moved by up to 2.1 Å, which in a metastable crystal may begin another phase. Part of the gain would then be the crystal's, and grow with the slab's thickness. The cut's two faces differ, and charge or a field can pass between them through so thin a slab. The work may then depend on its thickness. The rigid cut has no gap, as is usual for a polar cut, whose work may be much lower with a stepped cut in a larger cell than was searched. The wider slab's relaxation reaches its held middle, whose bonds changed by up to 2.6% and whose forces reach 0.8 eV/Å. So a thicker slab may give a lower work.", "r2SCAN": 6.1, "PBEsol": 5.7, "r2SCAN+rVV10": 6.52}], "agreement": {"margin": 0.03, "all methods": {"on_each_member's_sign": {"agree": 3, "disagree": 0}, "on_each_pair's_order": {"agree": 3, "disagree": 0}}, "PBEsol against r2SCAN": {"on_each_member's_sign": {"agree": 3, "disagree": 0}, "on_each_pair's_order": {"agree": 3, "disagree": 0}, "mean_difference": -0.35, "mean_absolute_difference_as_percent_of_the_mean_size": 7.0, "mean_absolute_difference_in_changes_between_members_as_percent_of_their_mean_size": 3.7}, "r2SCAN+rVV10 against r2SCAN": {"on_each_member's_sign": {"agree": 3, "disagree": 0}, "on_each_pair's_order": {"agree": 3, "disagree": 0}, "mean_difference": 0.4, "mean_absolute_difference_as_percent_of_the_mean_size": 8.0, "mean_absolute_difference_in_changes_between_members_as_percent_of_their_mean_size": 1.9}}}, {"quantity": "the peak of the rigid traction, in GPa", "methods_and_checks": ["The work of separation is the energy to part the crystal at a cut, per unit area, and so is the sum of the two new faces' energies. The rigid one moves the two sides apart with no atom relaxed, and the traction is its slope with the opening. r²SCAN relaxed a member in VASP 6.6.1 (a patched build), and any other functional is a single point on its structures, strained to its own lattice but for HSE06 and r²SCAN+rVV10. On the cases calculated so far, the main method missed its check against published measurements, most of them taken from abstracts or at second hand: Griffith's toughness was off by 31% (0.18 MPa√m) at the median of 37 measured planes of brittle crystals, and too low in 25, and the order was right in 92% of the pairs whose measurements differ by over 30%. The plane of lowest toughness was one that is seen to cleave most readily in 36 of 47 crystals."], "members": [{"member": "(1 0 0)", "note": "The narrow slab's relaxation reaches its held middle, whose bonds changed by up to 6.6% and whose forces reach 5.8 eV/Å. So a thicker slab may give a lower work. The narrow slab relaxed without the dipole correction, though its faces' levels differ by 1.3 eV. With it its ions would move a little, and those levels with them. The cut's two faces differ, and charge or a field can pass between them through so thin a slab. The work may then depend on its thickness. The rigid cut has no gap, as is usual for a polar cut, whose work may be much lower with a stepped cut in a larger cell than was searched. The wider slab's relaxation reaches its held middle, whose bonds changed by up to 1.3% and whose forces reach 2.2 eV/Å. So a thicker slab may give a lower work.", "r2SCAN": 28.4, "PBEsol": 27.1, "r2SCAN+rVV10": 29.8}, {"member": "(1 1 0)", "note": "The narrow slab's relaxation reaches its held middle, whose bonds changed by up to 2.0% and whose forces reach 0.6 eV/Å. So a thicker slab may give a lower work.", "r2SCAN": 34.5, "PBEsol": 32.7, "r2SCAN+rVV10": 35.8}, {"member": "(1 1 1)", "note": "From either of two starts, a single point for PBEsol's value kept under half the moments of the state that it repeats, so it may be another magnetic state's. The narrow slab's relaxation reaches its held middle, whose bonds changed by up to 5.5% and whose forces reach 5.9 eV/Å. So a thicker slab may give a lower work. Atoms over 2 Å below the narrow slab's faces moved by up to 2.1 Å, which in a metastable crystal may begin another phase. Part of the gain would then be the crystal's, and grow with the slab's thickness. The cut's two faces differ, and charge or a field can pass between them through so thin a slab. The work may then depend on its thickness. The rigid cut has no gap, as is usual for a polar cut, whose work may be much lower with a stepped cut in a larger cell than was searched. The wider slab's relaxation reaches its held middle, whose bonds changed by up to 2.6% and whose forces reach 0.8 eV/Å. So a thicker slab may give a lower work.", "r2SCAN": 40.9, "PBEsol": 38.7, "r2SCAN+rVV10": 42.1}], "agreement": {"margin": 0.3, "all methods": {"on_each_member's_sign": {"agree": 3, "disagree": 0}, "on_each_pair's_order": {"agree": 3, "disagree": 0}}, "PBEsol against r2SCAN": {"on_each_member's_sign": {"agree": 3, "disagree": 0}, "on_each_pair's_order": {"agree": 3, "disagree": 0}, "mean_difference": -1.77, "mean_absolute_difference_as_percent_of_the_mean_size": 5.1, "mean_absolute_difference_in_changes_between_members_as_percent_of_their_mean_size": 7.2}, "r2SCAN+rVV10 against r2SCAN": {"on_each_member's_sign": {"agree": 3, "disagree": 0}, "on_each_pair's_order": {"agree": 3, "disagree": 0}, "mean_difference": 1.3, "mean_absolute_difference_as_percent_of_the_mean_size": 3.8, "mean_absolute_difference_in_changes_between_members_as_percent_of_their_mean_size": 1.6}}}, {"quantity": "Griffith's toughness at its least, in MPa√m", "methods_and_checks": ["The work of separation is the energy to part the crystal at a cut, per unit area, and so is the sum of the two new faces' energies. The rigid one moves the two sides apart with no atom relaxed, and the traction is its slope with the opening. r²SCAN relaxed a member in VASP 6.6.1 (a patched build), and any other functional is a single point on its structures, strained to its own lattice but for HSE06 and r²SCAN+rVV10. On the cases calculated so far, the main method missed its check against published measurements, most of them taken from abstracts or at second hand: Griffith's toughness was off by 31% (0.18 MPa√m) at the median of 37 measured planes of brittle crystals, and too low in 25, and the order was right in 92% of the pairs whose measurements differ by over 30%. The plane of lowest toughness was one that is seen to cleave most readily in 36 of 47 crystals."], "members": [{"member": "(1 0 0)", "note": "The narrow slab's relaxation reaches its held middle, whose bonds changed by up to 6.6% and whose forces reach 5.8 eV/Å. So a thicker slab may give a lower work. The narrow slab relaxed without the dipole correction, though its faces' levels differ by 1.3 eV. With it its ions would move a little, and those levels with them. The cut's two faces differ, and charge or a field can pass between them through so thin a slab. The work may then depend on its thickness. The rigid cut has no gap, as is usual for a polar cut, whose work may be much lower with a stepped cut in a larger cell than was searched. The wider slab's relaxation reaches its held middle, whose bonds changed by up to 1.3% and whose forces reach 2.2 eV/Å. So a thicker slab may give a lower work.", "r2SCAN": 0.94}, {"member": "(1 1 0)", "note": "The narrow slab's relaxation reaches its held middle, whose bonds changed by up to 2.0% and whose forces reach 0.6 eV/Å. So a thicker slab may give a lower work.", "r2SCAN": 0.88}, {"member": "(1 1 1)", "note": "From either of two starts, a single point for PBEsol's value kept under half the moments of the state that it repeats, so it may be another magnetic state's. The narrow slab's relaxation reaches its held middle, whose bonds changed by up to 5.5% and whose forces reach 5.9 eV/Å. So a thicker slab may give a lower work. Atoms over 2 Å below the narrow slab's faces moved by up to 2.1 Å, which in a metastable crystal may begin another phase. Part of the gain would then be the crystal's, and grow with the slab's thickness. The cut's two faces differ, and charge or a field can pass between them through so thin a slab. The work may then depend on its thickness. The rigid cut has no gap, as is usual for a polar cut, whose work may be much lower with a stepped cut in a larger cell than was searched. The wider slab's relaxation reaches its held middle, whose bonds changed by up to 2.6% and whose forces reach 0.8 eV/Å. So a thicker slab may give a lower work.", "r2SCAN": 0.97}]}]}